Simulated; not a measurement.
{"series": "The size of Fe on a site of Al in crystals with a gap, at the charge -1", "what_changes": "the host", "about": "These values are gathered from the members' own records, and the series may have further members that aren't given here. A pair of members is compared in the methods that have both. The methods disagree on it if two put it in opposite orders, each by more than any stated margin, and it's otherwise too close to tell if one is within that margin. Signs are counted likewise. A percentage is null where the mean size is within the margin. Agreement between methods doesn't show that they're right.", "quantities": [{"quantity": "the relaxation volume with the Fermi level tied to the valence band's edge, in Å³", "methods_and_checks": ["Plane-wave PAW DFT, from supercells' stresses, with each method on its own lattice. Against measurements, and as a share of their mean size, HSE06 missed the volumes of 12 dopants in Si, Ge, GaAs and diamond by 20% on average, the pressure shifts of 16 levels in Si, Ge, GaAs and InP by 19%, and the traceless dipoles of 6 defects in Si and diamond by 26%, with every clear sign right. Most of those levels' shifts are largely the band's own. No other host was checked, and so no oxide or nitride."], "members": [{"member": "rhombohedral LaAlO3", "HSE06": 11.0, "DD-r²SCAN": 10.9, "r²SCAN": 10.4}, {"member": "wurtzite AlN", "HSE06": 5.1, "DD-r²SCAN": 5.3, "r²SCAN": 4.6}, {"member": "zinc-blende AlAs", "HSE06": 2.4, "DD-r²SCAN": 1.9, "r²SCAN": 0.5}, {"member": "α-Al2O3", "HSE06": 6.9, "DD-r²SCAN": 6.9, "r²SCAN": 6.6}], "agreement": {"margin": 0.7, "all methods": {"on_each_member's_sign": {"agree": 3, "disagree": 0, "too_close_to_tell": 1}, "on_each_pair's_order": {"agree": 6, "disagree": 0}}, "DD-r²SCAN against HSE06": {"on_each_member's_sign": {"agree": 4, "disagree": 0}, "on_each_pair's_order": {"agree": 6, "disagree": 0}, "mean_difference": -0.1, "mean_absolute_difference_as_percent_of_the_mean_size": 3.1, "mean_absolute_difference_in_changes_between_members_as_percent_of_their_mean_size": 8.0}, "r²SCAN against HSE06": {"on_each_member's_sign": {"agree": 3, "disagree": 0, "too_close_to_tell": 1}, "on_each_pair's_order": {"agree": 6, "disagree": 0}, "mean_difference": -0.825, "mean_absolute_difference_as_percent_of_the_mean_size": 13.0, "mean_absolute_difference_in_changes_between_members_as_percent_of_their_mean_size": 17.8}}}]}